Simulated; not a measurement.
{"series": "Reactions with HI in the gas: oxidative addition, by its I–H", "what_changes": "the precursor, which may be a fragment of one or the product of its earlier exchanges, and may never have been made", "about": "These values are gathered from the members' own records, and the series may have further members that aren't given here. A pair of members is compared in the methods that have both. The methods disagree on it if two put it in opposite orders, each by more than any stated margin, and it's otherwise too close to tell if one is within that margin. Signs are counted likewise. A percentage is null where the mean size is within the margin. Agreement between methods doesn't show that they're right.", "quantities": [{"quantity": "the reaction's enthalpy at 298 K, in kJ/mol", "methods_and_checks": ["Single points in def2-TZVPD in PySCF, on ωB97X-D3(BJ) structures (or in a few cases ωB97X-V's) that the learned potential OrbMol-v2 proposed, with harmonic thermal terms. Each is one reaction of free molecules in the gas, which was listed by rule, and the pair may react faster in another way. Against measurements on small molecules, ωB97M-V missed three of our five marks. Its reaction enthalpies are off by 7 kJ/mol on average (8%) in 27 cases with no transition metal, which passed, and by 20 (24%) in 14 with one, which missed. Its 16 rates of abstraction are off threefold on average, which passed. Its 12 other rates are off twentyfold, and their changes between like cases by 106%, which missed. The worst are its only two of transition metals: Ti(NMe2)4 with NH3 is ten million times too slow, for no known reason, and Fe(CO)4 with H2, which changes spin, 20,000 times too fast. Its 20 activation energies are off by 7 kJ/mol (42%), which missed. In that order CCSD(T), which lacks that Ti case, is off by 6%, 16%, elevenfold, eightfold and 21%. Four more cases have no calculated rate. Nearly all the rates are of silanes and germanes, and none is of Mo, W, Ru, Rh or Ir, nor of an exchange between centres, a silylation, an addition to an oxo or a transfer of O."], "members": [{"member": "Co(CH2CHCH2)(CO)2 + HI → CoH(CH2CHCH2)I(CO)2", "note": "Its own record has doubts.", "ωB97M-V": -74.1, "PW6B95-D3(BJ)": -63.5, "PBE0-D3(BJ)": -67.4, "r²SCAN-D4": -73.6}, {"member": "Co(CO)2(NO) + HI → CoHI(CO)2(NO)", "note": "Its own record has doubts.", "ωB97M-V": -60.5, "PW6B95-D3(BJ)": -56.8, "PBE0-D3(BJ)": -61.0, "r²SCAN-D4": -89.3}, {"member": "Co(CO)3 + HI → CoHI(CO)3", "note": "Its own record has doubts.", "ωB97M-V": -104.6, "PW6B95-D3(BJ)": -95.6, "PBE0-D3(BJ)": -96.2, "r²SCAN-D4": -103.3}, {"member": "CoCl2 + HI → CoHCl2I (CoCl2 as a quartet)", "note": "Its own record has doubts.", "ωB97M-V": 154.1, "PW6B95-D3(BJ)": 134.7, "PBE0-D3(BJ)": 132.1, "r²SCAN-D4": 84.5}, {"member": "CoCp(CO) + HI → CoHCpI(CO) (Cp is cyclopentadienyl, C5H5) (CoCp(CO) as a triplet)", "note": "Its own record has doubts.", "ωB97M-V": -86.5, "PW6B95-D3(BJ)": -82.3, "PBE0-D3(BJ)": -86.8, "r²SCAN-D4": -136.5}, {"member": "CoH(PF3)3 + HI → CoH2I(PF3)3", "note": "Its own record has doubts.", "ωB97M-V": -148.1, "PW6B95-D3(BJ)": -140.1, "PBE0-D3(BJ)": -149.2, "r²SCAN-D4": -156.9}, {"member": "Ir(C2H4)(acac) + HI → IrH(C2H4)(acac)I (acac is acetylacetonate, C5H7O2)", "note": "Its own record has doubts.", "ωB97M-V": -224.2, "PW6B95-D3(BJ)": -221.4, "PBE0-D3(BJ)": -231.5, "r²SCAN-D4": -238.8}, {"member": "Ir(C2H4)Cp + HI → IrH(C2H4)CpI (Cp is cyclopentadienyl, C5H5)", "note": "Its own record has doubts.", "ωB97M-V": -231.0, "PW6B95-D3(BJ)": -222.8, "PBE0-D3(BJ)": -232.9, "r²SCAN-D4": -233.5}, {"member": "Ir(CH2CHCH2)(CO)2 + HI → IrH(CH2CHCH2)I(CO)2", "note": "Its own record has doubts.", "ωB97M-V": -119.4, "PW6B95-D3(BJ)": -103.8, "PBE0-D3(BJ)": -113.2, "r²SCAN-D4": -107.3}, {"member": "Ir(CH2CHCH2)(CO)3 + HI → IrH(CH2CHCH2)I(CO)3", "note": "Its own record has doubts.", "ωB97M-V": -73.4, "PW6B95-D3(BJ)": -62.6, "PBE0-D3(BJ)": -64.0, "r²SCAN-D4": -58.6}, {"member": "Ir(EtCp) + HI → IrH(EtCp)I (EtCp is ethylcyclopentadienyl, C7H9) (Ir(EtCp) as a triplet)", "note": "Its own record has doubts.", "ωB97M-V": -377.4, "PW6B95-D3(BJ)": -383.7, "PBE0-D3(BJ)": -387.3, "r²SCAN-D4": -388.3}, {"member": "Ir(Me-amd)(CO) + HI → IrH(Me-amd)I(CO) (Me-amd is N,N'-dimethylacetamidinate, C4H9N2)", "note": "Its own record has doubts.", "ωB97M-V": -247.7, "PW6B95-D3(BJ)": -242.4, "PBE0-D3(BJ)": -254.7, "r²SCAN-D4": -257.2}, {"member": "Ir(Me-amd)(CO)2 + HI → IrH(Me-amd)I(CO)2 (Me-amd is N,N'-dimethylacetamidinate, C4H9N2)", "note": "Its own record has doubts.", "ωB97M-V": -116.9, "PW6B95-D3(BJ)": -103.8, "PBE0-D3(BJ)": -113.8, "r²SCAN-D4": -112.3}, {"member": "Ir(MeCp) + HI → IrH(MeCp)I (MeCp is methylcyclopentadienyl, C6H7) (Ir(MeCp) as a triplet)", "note": "Its own record has doubts.", "ωB97M-V": -376.0, "PW6B95-D3(BJ)": -382.5, "PBE0-D3(BJ)": -386.1, "r²SCAN-D4": -387.5}, {"member": "Ir(acac) + HI → IrH(acac)I (acac is acetylacetonate, C5H7O2)", "note": "Its own record has doubts.", "ωB97M-V": -280.5, "PW6B95-D3(BJ)": -278.1, "PBE0-D3(BJ)": -287.3, "r²SCAN-D4": -293.9}, {"member": "Ir(acac)(CO) + HI → IrH(acac)I(CO) (acac is acetylacetonate, C5H7O2)", "note": "Its own record has doubts.", "ωB97M-V": -236.5, "PW6B95-D3(BJ)": -230.7, "PBE0-D3(BJ)": -241.4, "r²SCAN-D4": -244.1}, {"member": "Ir(acac)(CO)2 + HI → IrH(acac)I(CO)2 (acac is acetylacetonate, C5H7O2)", "note": "Its own record has doubts.", "ωB97M-V": -79.8, "PW6B95-D3(BJ)": -66.7, "PBE0-D3(BJ)": -76.1, "r²SCAN-D4": -77.9}, {"member": "Ir(acac)(cod) + HI → IrH(acac)(cod)I (acac is acetylacetonate, C5H7O2) (cod is 1,5-cyclooctadiene, C8H12)", "note": "Its own record has doubts.", "ωB97M-V": -90.7, "PW6B95-D3(BJ)": -82.5, "PBE0-D3(BJ)": -88.9, "r²SCAN-D4": -94.7}, {"member": "Ir(hfac)(CO) + HI → IrH(hfac)I(CO) (hfac is hexafluoroacetylacetonate, C5HO2F6)", "note": "Its own record has doubts.", "ωB97M-V": -232.0, "PW6B95-D3(BJ)": -226.7, "PBE0-D3(BJ)": -237.1, "r²SCAN-D4": -240.4}, {"member": "Ir(hfac)(CO)2 + HI → IrH(hfac)I(CO)2 (hfac is hexafluoroacetylacetonate, C5HO2F6)", "note": "Its own record has doubts.", "ωB97M-V": -71.0, "PW6B95-D3(BJ)": -57.0, "PBE0-D3(BJ)": -67.1, "r²SCAN-D4": -69.5}, {"member": "IrCl(CO)2 + HI → IrHClI(CO)2", "note": "Its own record has doubts.", "ωB97M-V": -128.0, "PW6B95-D3(BJ)": -119.6, "PBE0-D3(BJ)": -126.3, "r²SCAN-D4": -126.7}, {"member": "IrCl(CO)3 + HI → IrHClI(CO)3", "note": "Its own record has doubts.", "ωB97M-V": -72.6, "PW6B95-D3(BJ)": -58.9, "PBE0-D3(BJ)": -69.9, "r²SCAN-D4": -67.2}, {"member": "IrCl3 + HI → IrHCl3I (IrCl3 as a triplet) (IrHCl3I as a triplet)", "note": "Its own record has doubts.", "ωB97M-V": -61.1, "PW6B95-D3(BJ)": -71.3, "PBE0-D3(BJ)": -76.3, "r²SCAN-D4": -78.0}, {"member": "IrCp + HI → IrHCpI (Cp is cyclopentadienyl, C5H5) (IrCp as a triplet)", "note": "Its own record has doubts.", "ωB97M-V": -368.2, "PW6B95-D3(BJ)": -376.6, "PBE0-D3(BJ)": -380.4, "r²SCAN-D4": -384.2}, {"member": "IrCp(CO) + HI → IrHCpI(CO) (Cp is cyclopentadienyl, C5H5) (IrCp(CO) as a triplet)", "note": "Its own record has doubts.", "ωB97M-V": -285.7, "PW6B95-D3(BJ)": -280.5, "PBE0-D3(BJ)": -286.0, "r²SCAN-D4": -276.9}, {"member": "IrH(CO)3 + HI → IrH2I(CO)3", "note": "Its own record has doubts.", "ωB97M-V": -141.3, "PW6B95-D3(BJ)": -122.9, "PBE0-D3(BJ)": -134.3, "r²SCAN-D4": -130.1}, {"member": "IrH(PF3)3 + HI → IrH2I(PF3)3", "note": "Its own record has doubts.", "ωB97M-V": -169.5, "PW6B95-D3(BJ)": -153.9, "PBE0-D3(BJ)": -167.8, "r²SCAN-D4": -164.6}, {"member": "Mo(C6H6)(CO)2 + HI → MoH(C6H6)I(CO)2 (C6H6 is benzene, C6H6)", "note": "Its own record has doubts.", "ωB97M-V": -195.0, "PW6B95-D3(BJ)": -184.3, "PBE0-D3(BJ)": -188.1, "r²SCAN-D4": -185.0}, {"member": "Mo(CH2CHCH2)Cp(CO) + HI → MoH(CH2CHCH2)CpI(CO) (Cp is cyclopentadienyl, C5H5)", "note": "Its own record has doubts.", "ωB97M-V": -153.4, "PW6B95-D3(BJ)": -156.3, "PBE0-D3(BJ)": -157.7, "r²SCAN-D4": -152.5}, {"member": "Mo(CH2CHCHCH2)2 + HI → MoH(CH2CHCHCH2)2I (Mo(CH2CHCHCH2)2 as a triplet)", "note": "Its own record has doubts.", "ωB97M-V": -178.0, "PW6B95-D3(BJ)": -188.9, "PBE0-D3(BJ)": -180.9, "r²SCAN-D4": -184.0}, {"member": "Mo(CO)5 + HI → MoHI(CO)5", "note": "Its own record has doubts.", "ωB97M-V": -115.0, "PW6B95-D3(BJ)": -94.4, "PBE0-D3(BJ)": -97.7, "r²SCAN-D4": -89.2}, {"member": "Mo(EtCp)2 + HI → MoH(EtCp)2I (EtCp is ethylcyclopentadienyl, C7H9) (Mo(EtCp)2 as a triplet)", "ωB97M-V": -187.0, "PW6B95-D3(BJ)": -203.2, "PBE0-D3(BJ)": -196.3, "r²SCAN-D4": -197.3}, {"member": "MoBr4 + HI → MoHBr4I (MoBr4 as a triplet)", "note": "Its own record has doubts.", "ωB97M-V": 143.8, "PW6B95-D3(BJ)": 102.0, "PBE0-D3(BJ)": 103.0, "r²SCAN-D4": 86.0}, {"member": "MoCp(CO)(NO) + HI → MoHCpI(CO)(NO) (Cp is cyclopentadienyl, C5H5)", "note": "Its own record has doubts.", "ωB97M-V": -190.9, "PW6B95-D3(BJ)": -189.5, "PBE0-D3(BJ)": -195.9, "r²SCAN-D4": -196.3}, {"member": "MoCp2 + HI → MoHCp2I (Cp is cyclopentadienyl, C5H5) (MoCp2 as a triplet)", "ωB97M-V": -178.9, "PW6B95-D3(BJ)": -195.8, "PBE0-D3(BJ)": -190.9, "r²SCAN-D4": -193.5}, {"member": "MoHCp(CO)2 + HI → MoH2CpI(CO)2 (Cp is cyclopentadienyl, C5H5)", "note": "Its own record has doubts.", "ωB97M-V": -163.0, "PW6B95-D3(BJ)": -157.5, "PBE0-D3(BJ)": -164.2, "r²SCAN-D4": -159.3}, {"member": "MoI4 + HI → MoHI5 (MoI4 as a triplet)", "ωB97M-V": 120.3, "PW6B95-D3(BJ)": 77.8, "PBE0-D3(BJ)": 80.9, "r²SCAN-D4": 79.2}, {"member": "NbCp(CO)3 + HI → NbHCpI(CO)3 (Cp is cyclopentadienyl, C5H5)", "note": "Its own record has doubts.", "ωB97M-V": -203.7, "PW6B95-D3(BJ)": -190.7, "PBE0-D3(BJ)": -189.2, "r²SCAN-D4": -177.0}, {"member": "NbHCp2 + HI → NbH2Cp2I (Cp is cyclopentadienyl, C5H5) (NbHCp2 as a triplet)", "note": "Its own record has doubts.", "ωB97M-V": -173.0, "PW6B95-D3(BJ)": -191.4, "PBE0-D3(BJ)": -186.0, "r²SCAN-D4": -183.7}, {"member": "Ni(CO)3 + HI → NiHI(CO)3", "note": "Its own record has doubts.", "ωB97M-V": -23.0, "PW6B95-D3(BJ)": -16.2, "PBE0-D3(BJ)": -21.0, "r²SCAN-D4": -26.6}, {"member": "Ni(PF3)3 + HI → NiHI(PF3)3", "note": "Its own record has doubts.", "ωB97M-V": -72.2, "PW6B95-D3(BJ)": -68.5, "PBE0-D3(BJ)": -79.2, "r²SCAN-D4": -94.2}, {"member": "NiCl2 + HI → NiHCl2I (NiCl2 as a triplet)", "note": "Its own record has doubts.", "ωB97M-V": 134.5, "PW6B95-D3(BJ)": 122.4, "PBE0-D3(BJ)": 119.7, "r²SCAN-D4": 87.0}, {"member": "Pt(CH2CHCH2)2 + HI → PtH(CH2CHCH2)2I", "note": "Its own record has doubts.", "ωB97M-V": -24.2, "PW6B95-D3(BJ)": -21.9, "PBE0-D3(BJ)": -32.0, "r²SCAN-D4": -38.7}, {"member": "Pt(CH3)2 + HI → PtH(CH3)2I", "note": "Its own record has doubts.", "ωB97M-V": -122.7, "PW6B95-D3(BJ)": -118.9, "PBE0-D3(BJ)": -130.1, "r²SCAN-D4": -139.4}, {"member": "Pt(CH3)2(CO) + HI → PtH(CH3)2I(CO)", "note": "Its own record has doubts.", "ωB97M-V": -78.6, "PW6B95-D3(BJ)": -71.4, "PBE0-D3(BJ)": -80.9, "r²SCAN-D4": -84.7}, {"member": "Pt(CH3)2(CO)2 + HI → PtH(CH3)2I(CO)2", "note": "Its own record has doubts.", "ωB97M-V": -17.9, "PW6B95-D3(BJ)": -10.7, "PBE0-D3(BJ)": -18.1, "r²SCAN-D4": -19.3}, {"member": "Pt(CH3)2(cod) + HI → PtH(CH3)2(cod)I (cod is 1,5-cyclooctadiene, C8H12)", "note": "Its own record has doubts.", "ωB97M-V": -39.8, "PW6B95-D3(BJ)": -36.2, "PBE0-D3(BJ)": -38.6, "r²SCAN-D4": -37.4}, {"member": "Pt(PF3)3 + HI → PtHI(PF3)3", "note": "Its own record has doubts.", "ωB97M-V": -72.2, "PW6B95-D3(BJ)": -62.7, "PBE0-D3(BJ)": -77.1, "r²SCAN-D4": -79.6}, {"member": "PtCl2(CO) + HI → PtHCl2I(CO)", "note": "Its own record has doubts.", "ωB97M-V": -33.7, "PW6B95-D3(BJ)": -33.8, "PBE0-D3(BJ)": -38.9, "r²SCAN-D4": -45.2}, {"member": "PtCl2(CO)2 + HI → PtHCl2I(CO)2", "note": "Its own record has doubts.", "ωB97M-V": 62.4, "PW6B95-D3(BJ)": 68.7, "PBE0-D3(BJ)": 64.8, "r²SCAN-D4": 64.8}, {"member": "Rh(C2H4)2(acac) + HI → RhH(C2H4)2(acac)I (acac is acetylacetonate, C5H7O2)", "note": "Its own record has doubts.", "ωB97M-V": -39.1, "PW6B95-D3(BJ)": -31.0, "PBE0-D3(BJ)": -34.6, "r²SCAN-D4": -40.7}, {"member": "Rh(C2H4)Cp + HI → RhH(C2H4)CpI (Cp is cyclopentadienyl, C5H5)", "note": "Its own record has doubts.", "ωB97M-V": -172.6, "PW6B95-D3(BJ)": -171.0, "PBE0-D3(BJ)": -180.7, "r²SCAN-D4": -192.7}, {"member": "Rh(CH2CHCH2)(CO) + HI → RhH(CH2CHCH2)I(CO)", "note": "Its own record has doubts.", "ωB97M-V": -146.0, "PW6B95-D3(BJ)": -138.7, "PBE0-D3(BJ)": -149.5, "r²SCAN-D4": -163.2}, {"member": "Rh(CH2CHCH2)(CO)2 + HI → RhH(CH2CHCH2)I(CO)2", "note": "Its own record has doubts.", "ωB97M-V": -63.6, "PW6B95-D3(BJ)": -53.4, "PBE0-D3(BJ)": -60.8, "r²SCAN-D4": -63.9}, {"member": "Rh(EtCp) + HI → RhH(EtCp)I (EtCp is ethylcyclopentadienyl, C7H9) (Rh(EtCp) as a triplet)", "note": "Its own record has doubts.", "ωB97M-V": -224.3, "PW6B95-D3(BJ)": -235.4, "PBE0-D3(BJ)": -244.5, "r²SCAN-D4": -281.3}, {"member": "Rh(EtCp)(CO) + HI → RhH(EtCp)I(CO) (EtCp is ethylcyclopentadienyl, C7H9)", "note": "Its own record has doubts.", "ωB97M-V": -214.8, "PW6B95-D3(BJ)": -211.5, "PBE0-D3(BJ)": -221.6, "r²SCAN-D4": -230.0}, {"member": "Rh(Me-amd)(CO) + HI → RhH(Me-amd)I(CO) (Me-amd is N,N'-dimethylacetamidinate, C4H9N2)", "note": "Its own record has doubts.", "ωB97M-V": -171.1, "PW6B95-D3(BJ)": -170.0, "PBE0-D3(BJ)": -181.8, "r²SCAN-D4": -198.1}, {"member": "Rh(Me-amd)(CO)2 + HI → RhH(Me-amd)I(CO)2 (Me-amd is N,N'-dimethylacetamidinate, C4H9N2)", "note": "Its own record has doubts.", "ωB97M-V": -61.9, "PW6B95-D3(BJ)": -53.2, "PBE0-D3(BJ)": -60.6, "r²SCAN-D4": -67.1}, {"member": "Rh(MeCp) + HI → RhH(MeCp)I (MeCp is methylcyclopentadienyl, C6H7) (Rh(MeCp) as a triplet)", "note": "Its own record has doubts.", "ωB97M-V": -221.9, "PW6B95-D3(BJ)": -232.3, "PBE0-D3(BJ)": -241.6, "r²SCAN-D4": -279.3}, {"member": "Rh(acac) + HI → RhH(acac)I (acac is acetylacetonate, C5H7O2) (Rh(acac) as a triplet)", "note": "Its own record has doubts.", "ωB97M-V": -174.1, "PW6B95-D3(BJ)": -188.7, "PBE0-D3(BJ)": -194.8, "r²SCAN-D4": -239.2}, {"member": "Rh(acac)(CO) + HI → RhH(acac)I(CO) (acac is acetylacetonate, C5H7O2)", "note": "Its own record has doubts.", "ωB97M-V": -153.0, "PW6B95-D3(BJ)": -151.9, "PBE0-D3(BJ)": -163.1, "r²SCAN-D4": -181.8}, {"member": "Rh(acac)(cod) + HI → RhH(acac)(cod)I (acac is acetylacetonate, C5H7O2) (cod is 1,5-cyclooctadiene, C8H12)", "note": "Its own record has doubts.", "ωB97M-V": -33.8, "PW6B95-D3(BJ)": -29.8, "PBE0-D3(BJ)": -33.1, "r²SCAN-D4": -46.8}, {"member": "Rh(hfac)(CO) + HI → RhH(hfac)I(CO) (hfac is hexafluoroacetylacetonate, C5HO2F6)", "note": "Its own record has doubts.", "ωB97M-V": -144.2, "PW6B95-D3(BJ)": -145.0, "PBE0-D3(BJ)": -156.6, "r²SCAN-D4": -177.8}, {"member": "Rh(hfac)(CO)2 + HI → RhH(hfac)I(CO)2 (hfac is hexafluoroacetylacetonate, C5HO2F6)", "note": "Its own record has doubts.", "ωB97M-V": -16.7, "PW6B95-D3(BJ)": -9.5, "PBE0-D3(BJ)": -16.4, "r²SCAN-D4": -30.9}, {"member": "RhCl(CO) + HI → RhHClI(CO) (RhCl(CO) as a triplet)", "note": "Its own record has doubts.", "ωB97M-V": -115.6, "PW6B95-D3(BJ)": -131.2, "PBE0-D3(BJ)": -138.2, "r²SCAN-D4": -173.8}, {"member": "RhCl(CO)2 + HI → RhHClI(CO)2", "note": "Its own record has doubts.", "ωB97M-V": -81.3, "PW6B95-D3(BJ)": -72.8, "PBE0-D3(BJ)": -74.6, "r²SCAN-D4": -76.6}, {"member": "RhCl(PF3) + HI → RhHClI(PF3) (RhCl(PF3) as a triplet)", "note": "Its own record has doubts.", "ωB97M-V": -144.2, "PW6B95-D3(BJ)": -156.3, "PBE0-D3(BJ)": -162.3, "r²SCAN-D4": -197.2}, {"member": "RhCl(PF3)2 + HI → RhHClI(PF3)2", "note": "Its own record has doubts.", "ωB97M-V": -90.2, "PW6B95-D3(BJ)": -91.7, "PBE0-D3(BJ)": -100.5, "r²SCAN-D4": -112.6}, {"member": "RhCl3 + HI → RhHCl3I (RhHCl3I as a triplet)", "note": "Its own record has doubts.", "ωB97M-V": -10.1, "PW6B95-D3(BJ)": -33.2, "PBE0-D3(BJ)": -44.5, "r²SCAN-D4": -65.6}, {"member": "RhCp + HI → RhHCpI (Cp is cyclopentadienyl, C5H5) (RhCp as a triplet)", "note": "Its own record has doubts.", "ωB97M-V": -207.4, "PW6B95-D3(BJ)": -218.9, "PBE0-D3(BJ)": -227.6, "r²SCAN-D4": -265.7}, {"member": "RhCp(CO) + HI → RhHCpI(CO) (Cp is cyclopentadienyl, C5H5)", "note": "Its own record has doubts.", "ωB97M-V": -206.5, "PW6B95-D3(BJ)": -203.1, "PBE0-D3(BJ)": -213.8, "r²SCAN-D4": -224.9}, {"member": "RhH(CO)3 + HI → RhH2I(CO)3", "note": "Its own record has doubts.", "ωB97M-V": -84.6, "PW6B95-D3(BJ)": -71.6, "PBE0-D3(BJ)": -81.0, "r²SCAN-D4": -86.4}, {"member": "RhH(PF3)3 + HI → RhH2I(PF3)3", "note": "Its own record has doubts.", "ωB97M-V": -110.5, "PW6B95-D3(BJ)": -101.0, "PBE0-D3(BJ)": -113.8, "r²SCAN-D4": -121.8}, {"member": "Ru(C2H5)Cp(CO) + HI → RuH(C2H5)CpI(CO) (Cp is cyclopentadienyl, C5H5)", "note": "Its own record has doubts.", "ωB97M-V": -80.1, "PW6B95-D3(BJ)": -79.0, "PBE0-D3(BJ)": -86.1, "r²SCAN-D4": -91.4}, {"member": "Ru(C6H6) + HI → RuH(C6H6)I (C6H6 is benzene, C6H6) (Ru(C6H6) as a triplet)", "note": "Its own record has doubts.", "ωB97M-V": -248.9, "PW6B95-D3(BJ)": -253.9, "PBE0-D3(BJ)": -257.9, "r²SCAN-D4": -283.7}, {"member": "Ru(CH2CHCH2)2 + HI → RuH(CH2CHCH2)2I", "note": "Its own record has doubts.", "ωB97M-V": -163.4, "PW6B95-D3(BJ)": -164.0, "PBE0-D3(BJ)": -172.2, "r²SCAN-D4": -182.0}, {"member": "Ru(CH2CHCHCH2)(CO)2 + HI → RuH(CH2CHCHCH2)I(CO)2", "note": "Its own record has doubts.", "ωB97M-V": -149.6, "PW6B95-D3(BJ)": -139.4, "PBE0-D3(BJ)": -142.5, "r²SCAN-D4": -139.3}, {"member": "Ru(CH3)Cp(CO) + HI → RuH(CH3)CpI(CO) (Cp is cyclopentadienyl, C5H5)", "note": "Its own record has doubts.", "ωB97M-V": -137.5, "PW6B95-D3(BJ)": -136.2, "PBE0-D3(BJ)": -147.3, "r²SCAN-D4": -150.6}, {"member": "Ru(CO)3 + HI → RuHI(CO)3", "note": "Its own record has doubts.", "ωB97M-V": -246.8, "PW6B95-D3(BJ)": -233.4, "PBE0-D3(BJ)": -238.6, "r²SCAN-D4": -239.8}, {"member": "Ru(CO)4 + HI → RuHI(CO)4", "note": "Its own record has doubts.", "ωB97M-V": -191.3, "PW6B95-D3(BJ)": -165.8, "PBE0-D3(BJ)": -172.2, "r²SCAN-D4": -168.6}, {"member": "Ru(Me-amd)2(CO) + HI → RuH(Me-amd)2I(CO) (Me-amd is N,N'-dimethylacetamidinate, C4H9N2)", "note": "Its own record has doubts.", "ωB97M-V": -86.9, "PW6B95-D3(BJ)": -82.4, "PBE0-D3(BJ)": -90.4, "r²SCAN-D4": -101.1}, {"member": "Ru(PhEt) + HI → RuH(PhEt)I (PhEt is ethylbenzene, C8H10) (Ru(PhEt) as a triplet)", "note": "Its own record has doubts.", "ωB97M-V": -261.5, "PW6B95-D3(BJ)": -267.0, "PBE0-D3(BJ)": -269.3, "r²SCAN-D4": -292.0}, {"member": "Ru(acac)2(CO) + HI → RuH(acac)2I(CO) (acac is acetylacetonate, C5H7O2)", "note": "Its own record has doubts.", "ωB97M-V": 0.4, "PW6B95-D3(BJ)": 0.5, "PBE0-D3(BJ)": -9.3, "r²SCAN-D4": -30.1}, {"member": "Ru(chd)(CO)2 + HI → RuH(chd)I(CO)2 (chd is 1,3-cyclohexadiene, C6H8)", "note": "Its own record has doubts.", "ωB97M-V": -148.7, "PW6B95-D3(BJ)": -139.4, "PBE0-D3(BJ)": -142.4, "r²SCAN-D4": -137.5}, {"member": "Ru(cymene) + HI → RuH(cymene)I (cymene is p-cymene, C10H14) (Ru(cymene) as a triplet)", "note": "Its own record has doubts.", "ωB97M-V": -269.9, "PW6B95-D3(BJ)": -274.6, "PBE0-D3(BJ)": -279.2, "r²SCAN-D4": -303.4}, {"member": "Ru(dmbd)(CO)2 + HI → RuH(dmbd)I(CO)2 (dmbd is 2,3-dimethylbutadiene, C6H10)", "note": "Its own record has doubts.", "ωB97M-V": -154.8, "PW6B95-D3(BJ)": -143.5, "PBE0-D3(BJ)": -146.6, "r²SCAN-D4": -143.4}, {"member": "RuCl2(CO)2 + HI → RuHCl2I(CO)2", "note": "Its own record has doubts.", "ωB97M-V": 9.8, "PW6B95-D3(BJ)": 7.3, "PBE0-D3(BJ)": 4.9, "r²SCAN-D4": -3.7}, {"member": "RuCl4 + HI → RuHCl4I (RuHCl4I as a triplet)", "note": "Its own record has doubts.", "ωB97M-V": 113.3, "PW6B95-D3(BJ)": 88.3, "PBE0-D3(BJ)": 74.9, "r²SCAN-D4": 43.5}, {"member": "RuH2(PF3)3 + HI → RuH3I(PF3)3", "note": "Its own record has doubts.", "ωB97M-V": -95.3, "PW6B95-D3(BJ)": -88.8, "PBE0-D3(BJ)": -100.7, "r²SCAN-D4": -101.7}, {"member": "TaHCp2 + HI → TaH2Cp2I (Cp is cyclopentadienyl, C5H5) (TaHCp2 as a triplet)", "note": "Its own record has doubts.", "ωB97M-V": -211.5, "PW6B95-D3(BJ)": -226.6, "PBE0-D3(BJ)": -218.3, "r²SCAN-D4": -210.4}, {"member": "W(CO)5 + HI → WHI(CO)5", "note": "Its own record has doubts.", "ωB97M-V": -149.6, "PW6B95-D3(BJ)": -124.2, "PBE0-D3(BJ)": -126.3, "r²SCAN-D4": -112.6}, {"member": "WCp2 + HI → WHCp2I (Cp is cyclopentadienyl, C5H5) (WCp2 as a triplet)", "note": "Its own record has doubts.", "ωB97M-V": -237.3, "PW6B95-D3(BJ)": -251.6, "PBE0-D3(BJ)": -244.3, "r²SCAN-D4": -237.4}], "agreement": {"margin": 4.0, "all methods": {"on_each_member's_sign": {"agree": 90, "disagree": 0, "too_close_to_tell": 2}, "on_each_pair's_order": {"agree": 3797, "disagree": 197, "too_close_to_tell": 192}}, "PW6B95-D3(BJ) against ωB97M-V": {"on_each_member's_sign": {"agree": 91, "disagree": 0, "too_close_to_tell": 1}, "on_each_pair's_order": {"agree": 3964, "disagree": 53, "too_close_to_tell": 169}, "mean_difference": 1.22, "mean_absolute_difference_as_percent_of_the_mean_size": 6.7, "mean_absolute_difference_in_changes_between_members_as_percent_of_their_mean_size": 11.3}, "PBE0-D3(BJ) against ωB97M-V": {"on_each_member's_sign": {"agree": 91, "disagree": 0, "too_close_to_tell": 1}, "on_each_pair's_order": {"agree": 3966, "disagree": 58, "too_close_to_tell": 162}, "mean_difference": -4.83, "mean_absolute_difference_as_percent_of_the_mean_size": 6.3, "mean_absolute_difference_in_changes_between_members_as_percent_of_their_mean_size": 10.5}, "r²SCAN-D4 against ωB97M-V": {"on_each_member's_sign": {"agree": 90, "disagree": 0, "too_close_to_tell": 2}, "on_each_pair's_order": {"agree": 3822, "disagree": 177, "too_close_to_tell": 187}, "mean_difference": -13.2, "mean_absolute_difference_as_percent_of_the_mean_size": 13.0, "mean_absolute_difference_in_changes_between_members_as_percent_of_their_mean_size": 20.9}}}, {"quantity": "the enthalpy of the fastest path's highest saddle over the free reactants at 298 K, in kJ/mol", "methods_and_checks": ["Single points in def2-TZVPD in PySCF, on ωB97X-D3(BJ) structures (or in a few cases ωB97X-V's) that the learned potential OrbMol-v2 proposed, with harmonic thermal terms. Each is one reaction of free molecules in the gas, which was listed by rule, and the pair may react faster in another way. Against measurements on small molecules, ωB97M-V missed three of our five marks. Its reaction enthalpies are off by 7 kJ/mol on average (8%) in 27 cases with no transition metal, which passed, and by 20 (24%) in 14 with one, which missed. Its 16 rates of abstraction are off threefold on average, which passed. Its 12 other rates are off twentyfold, and their changes between like cases by 106%, which missed. The worst are its only two of transition metals: Ti(NMe2)4 with NH3 is ten million times too slow, for no known reason, and Fe(CO)4 with H2, which changes spin, 20,000 times too fast. Its 20 activation energies are off by 7 kJ/mol (42%), which missed. In that order CCSD(T), which lacks that Ti case, is off by 6%, 16%, elevenfold, eightfold and 21%. Four more cases have no calculated rate. Nearly all the rates are of silanes and germanes, and none is of Mo, W, Ru, Rh or Ir, nor of an exchange between centres, a silylation, an addition to an oxo or a transfer of O."], "members": [{"member": "Co(CH2CHCH2)(CO)2 + HI → CoH(CH2CHCH2)I(CO)2", "note": "Its own record has doubts.", "ωB97M-V": -9.0, "PW6B95-D3(BJ)": -6.2, "PBE0-D3(BJ)": -14.8, "r²SCAN-D4": -27.9}, {"member": "Co(CO)3 + HI → CoHI(CO)3", "note": "Its own record has doubts.", "ωB97M-V": -22.4, "PW6B95-D3(BJ)": -25.1, "PBE0-D3(BJ)": -27.0, "r²SCAN-D4": -33.4}, {"member": "Ir(CH2CHCH2)(CO)2 + HI → IrH(CH2CHCH2)I(CO)2", "note": "Its own record has doubts.", "ωB97M-V": -13.6, "PW6B95-D3(BJ)": -18.1, "PBE0-D3(BJ)": -30.0, "r²SCAN-D4": -34.4}, {"member": "Ir(CH2CHCH2)(CO)3 + HI → IrH(CH2CHCH2)I(CO)3", "note": "Its own record has doubts.", "ωB97M-V": 46.2, "PW6B95-D3(BJ)": 36.2, "PBE0-D3(BJ)": 33.1, "r²SCAN-D4": 27.1}, {"member": "Ir(Me-amd)(CO)2 + HI → IrH(Me-amd)I(CO)2 (Me-amd is N,N'-dimethylacetamidinate, C4H9N2)", "note": "Its own record has doubts.", "ωB97M-V": -2.5, "PW6B95-D3(BJ)": -6.9, "PBE0-D3(BJ)": -19.6, "r²SCAN-D4": -27.5}, {"member": "Ir(acac)(CO)2 + HI → IrH(acac)I(CO)2 (acac is acetylacetonate, C5H7O2)", "note": "Its own record has doubts.", "ωB97M-V": 28.6, "PW6B95-D3(BJ)": 25.2, "PBE0-D3(BJ)": 13.6, "r²SCAN-D4": 4.9}, {"member": "Ir(acac)(cod) + HI → IrH(acac)(cod)I (acac is acetylacetonate, C5H7O2) (cod is 1,5-cyclooctadiene, C8H12)", "note": "Its own record has doubts.", "ωB97M-V": -11.2, "PW6B95-D3(BJ)": -19.0, "PBE0-D3(BJ)": -30.4, "r²SCAN-D4": -37.9}, {"member": "Ir(hfac)(CO)2 + HI → IrH(hfac)I(CO)2 (hfac is hexafluoroacetylacetonate, C5HO2F6)", "note": "Its own record has doubts.", "ωB97M-V": 31.1, "PW6B95-D3(BJ)": 28.7, "PBE0-D3(BJ)": 17.6, "r²SCAN-D4": 9.3}, {"member": "IrCl(CO)3 + HI → IrHClI(CO)3", "note": "Its own record has doubts.", "ωB97M-V": 28.6, "PW6B95-D3(BJ)": 25.6, "PBE0-D3(BJ)": 12.5, "r²SCAN-D4": 6.9}, {"member": "IrCl3 + HI → IrHCl3I (IrCl3 as a triplet) (IrHCl3I as a triplet)", "note": "Its own record has doubts.", "ωB97M-V": -33.9, "PBE0-D3(BJ)": -46.0, "r²SCAN-D4": -50.9}, {"member": "IrH(CO)3 + HI → IrH2I(CO)3", "note": "Its own record has doubts.", "ωB97M-V": -18.3, "PW6B95-D3(BJ)": -23.8, "PBE0-D3(BJ)": -35.2, "r²SCAN-D4": -42.2}, {"member": "NbCp(CO)3 + HI → NbHCpI(CO)3 (Cp is cyclopentadienyl, C5H5)", "note": "Its own record has doubts.", "ωB97M-V": -54.1, "PW6B95-D3(BJ)": -63.4, "PBE0-D3(BJ)": -64.7, "r²SCAN-D4": -61.4}, {"member": "Ni(CO)3 + HI → NiHI(CO)3", "note": "Its own record has doubts.", "ωB97M-V": 8.9, "PW6B95-D3(BJ)": 10.6, "PBE0-D3(BJ)": 4.6, "r²SCAN-D4": 7.6}, {"member": "Ni(PF3)3 + HI → NiHI(PF3)3", "note": "Its own record has doubts.", "ωB97M-V": -54.8, "PW6B95-D3(BJ)": -54.9, "PBE0-D3(BJ)": -68.7, "r²SCAN-D4": -86.7}, {"member": "Pt(CH2CHCH2)2 + HI → PtH(CH2CHCH2)2I", "note": "Its own record has doubts.", "ωB97M-V": 28.1, "PW6B95-D3(BJ)": 24.1, "PBE0-D3(BJ)": 11.8, "r²SCAN-D4": 4.4}, {"member": "Pt(CH3)2(CO)2 + HI → PtH(CH3)2I(CO)2", "note": "Its own record has doubts.", "ωB97M-V": 79.2, "PW6B95-D3(BJ)": 74.8, "PBE0-D3(BJ)": 66.1, "r²SCAN-D4": 61.6}, {"member": "Pt(CH3)2(cod) + HI → PtH(CH3)2(cod)I (cod is 1,5-cyclooctadiene, C8H12)", "note": "Its own record has doubts.", "ωB97M-V": 47.1, "PW6B95-D3(BJ)": 40.3, "PBE0-D3(BJ)": 31.5, "r²SCAN-D4": 31.0}, {"member": "Pt(PF3)3 + HI → PtHI(PF3)3", "note": "Its own record has doubts.", "ωB97M-V": -14.5, "PW6B95-D3(BJ)": -13.9, "PBE0-D3(BJ)": -20.4, "r²SCAN-D4": -20.0}, {"member": "PtCl2(CO) + HI → PtHCl2I(CO)", "note": "Its own record has doubts.", "ωB97M-V": -34.6, "PBE0-D3(BJ)": -42.1, "r²SCAN-D4": -46.8}, {"member": "PtCl2(CO)2 + HI → PtHCl2I(CO)2", "note": "Its own record has doubts.", "ωB97M-V": 110.7, "PW6B95-D3(BJ)": 115.7, "PBE0-D3(BJ)": 112.8, "r²SCAN-D4": 116.2}, {"member": "Rh(C2H4)2(acac) + HI → RhH(C2H4)2(acac)I (acac is acetylacetonate, C5H7O2)", "note": "Its own record has doubts.", "ωB97M-V": 12.3, "PW6B95-D3(BJ)": 7.7, "PBE0-D3(BJ)": -2.4, "r²SCAN-D4": -16.2}, {"member": "Rh(CH2CHCH2)(CO)2 + HI → RhH(CH2CHCH2)I(CO)2", "note": "Its own record has doubts.", "ωB97M-V": -0.5, "PW6B95-D3(BJ)": -1.4, "PBE0-D3(BJ)": -12.5, "r²SCAN-D4": -20.6}, {"member": "Rh(Me-amd)(CO)2 + HI → RhH(Me-amd)I(CO)2 (Me-amd is N,N'-dimethylacetamidinate, C4H9N2)", "note": "Its own record has doubts.", "ωB97M-V": 13.9, "PW6B95-D3(BJ)": 10.2, "PBE0-D3(BJ)": -0.5, "r²SCAN-D4": -12.7}, {"member": "Rh(acac)(cod) + HI → RhH(acac)(cod)I (acac is acetylacetonate, C5H7O2) (cod is 1,5-cyclooctadiene, C8H12)", "note": "Its own record has doubts.", "ωB97M-V": 12.6, "PW6B95-D3(BJ)": 7.2, "PBE0-D3(BJ)": -2.7, "r²SCAN-D4": -15.4}, {"member": "Rh(hfac)(CO)2 + HI → RhH(hfac)I(CO)2 (hfac is hexafluoroacetylacetonate, C5HO2F6)", "note": "Its own record has doubts.", "ωB97M-V": 41.7, "PW6B95-D3(BJ)": 39.7, "PBE0-D3(BJ)": 30.6, "r²SCAN-D4": 16.7}, {"member": "RhCl(CO) + HI → RhHClI(CO) (RhCl(CO) as a triplet)", "note": "Its own record has doubts.", "ωB97M-V": -41.5, "PW6B95-D3(BJ)": -57.4, "PBE0-D3(BJ)": -58.2, "r²SCAN-D4": -77.2}, {"member": "RhCl(CO)2 + HI → RhHClI(CO)2", "note": "Its own record has doubts.", "ωB97M-V": -51.7, "PW6B95-D3(BJ)": -53.7, "PBE0-D3(BJ)": -55.1, "r²SCAN-D4": -57.0}, {"member": "RhH(CO)3 + HI → RhH2I(CO)3", "note": "Its own record has doubts.", "ωB97M-V": -12.5, "PW6B95-D3(BJ)": -12.9, "PBE0-D3(BJ)": -22.7, "r²SCAN-D4": -30.6}, {"member": "Ru(C2H5)Cp(CO) + HI → RuH(C2H5)CpI(CO) (Cp is cyclopentadienyl, C5H5)", "note": "Its own record has doubts.", "ωB97M-V": 18.3, "PW6B95-D3(BJ)": 16.6, "PBE0-D3(BJ)": 14.2, "r²SCAN-D4": 14.5}, {"member": "Ru(Me-amd)2(CO) + HI → RuH(Me-amd)2I(CO) (Me-amd is N,N'-dimethylacetamidinate, C4H9N2)", "note": "Its own record has doubts.", "ωB97M-V": -59.0, "PW6B95-D3(BJ)": -58.5, "PBE0-D3(BJ)": -69.0, "r²SCAN-D4": -75.8}, {"member": "Ru(acac)2(CO) + HI → RuH(acac)2I(CO) (acac is acetylacetonate, C5H7O2)", "note": "Its own record has doubts.", "ωB97M-V": 20.3, "PW6B95-D3(BJ)": 20.4, "PBE0-D3(BJ)": 9.9, "r²SCAN-D4": -11.7}, {"member": "RuCl2(CO)2 + HI → RuHCl2I(CO)2", "note": "Its own record has doubts.", "ωB97M-V": 50.9, "PW6B95-D3(BJ)": 55.9, "PBE0-D3(BJ)": 68.0, "r²SCAN-D4": 81.2}], "agreement": {"margin": 4.0, "all methods": {"on_each_member's_sign": {"agree": 26, "disagree": 4, "too_close_to_tell": 2}, "on_each_pair's_order": {"agree": 432, "disagree": 17, "too_close_to_tell": 47}}, "PBE0-D3(BJ) against ωB97M-V": {"on_each_member's_sign": {"agree": 27, "disagree": 0, "too_close_to_tell": 5}, "on_each_pair's_order": {"agree": 448, "disagree": 3, "too_close_to_tell": 45}, "mean_difference": -10.6, "mean_absolute_difference_as_percent_of_the_mean_size": 37.4, "mean_absolute_difference_in_changes_between_members_as_percent_of_their_mean_size": 15.8}, "r²SCAN-D4 against ωB97M-V": {"on_each_member's_sign": {"agree": 26, "disagree": 4, "too_close_to_tell": 2}, "on_each_pair's_order": {"agree": 440, "disagree": 14, "too_close_to_tell": 42}, "mean_difference": -17.2, "mean_absolute_difference_as_percent_of_the_mean_size": 61.3, "mean_absolute_difference_in_changes_between_members_as_percent_of_their_mean_size": 29.6}, "PW6B95-D3(BJ) against ωB97M-V": {"on_each_member's_sign": {"agree": 28, "disagree": 0, "too_close_to_tell": 2}, "on_each_pair's_order": {"agree": 397, "disagree": 1, "too_close_to_tell": 37}, "mean_difference": -2.97, "mean_absolute_difference_as_percent_of_the_mean_size": 12.8, "mean_absolute_difference_in_changes_between_members_as_percent_of_their_mean_size": 10.7}}}]}